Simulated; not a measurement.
{"formula": "RaPbSe2", "space_group": "Pmm2", "property": "band gap", "method": {"name": "HSE06, without phonons or spin–orbit coupling, but for the values that name the coupling", "program": "dft", "known_error": "In our tests on 56 compounds of Tl, Pb or Bi, HSE06 without spin–orbit coupling missed the measured gap by 0.5 eV on average, and was usually too wide."}, "notes": ["The change that spin–orbit coupling makes to the gap is from HSE06 made self-consistent with it.", "The gap with the coupling is the one to compare with measurement.", "In our tests on 16 gaps under 4 eV, HSE06 with the coupling was 0.2 eV narrower than measured on average, and it can be 1 eV narrower in an ionic crystal.", "Coordinates of k are in the reciprocal axes of the conventional cell.", "The remaining notes are on the crystal's structure and ground state.", "Nearly all the compounds of Ra from which the hull is built are copies of like elements' compounds, so a missing competing phase is likelier than usual."], "values": {"band_gap_eV": 1.63, "gap_type": "direct", "valence_top_at": "zone-boundary point k = (0, 0.5, 0.5)", "conduction_bottom_at": "zone-boundary point k = (0, 0.5, 0.5)", "least_direct_gap_eV": 1.63, "band_gap_with_spin_orbit_eV": 0.92, "least_direct_gap_with_spin_orbit_eV": 0.92}, "structure": {"cell": {"a": 4.563, "b": 6.452, "c": 4.782}, "sites": [["Ra", "1a", 0, 0, 0], ["Pb", "1d", 0.5, 0.5, 0.4849], ["Se", "1b", 0, 0.5, 0.103], ["Se", "1c", 0.5, 0, 0.4995]], "relaxed_in": "r²SCAN+rVV10", "starting_structure": "a guess, made by putting other elements into another crystal's structure, with its cell estimated from like compounds, by learned potentials and a fit to DFT's volumes"}, "ground_state": {"method": "r²SCAN+rVV10", "program": "dft", "energy_above_hull_meV_per_atom": 51, "band_gap_eV": 1.4, "band_gap_with_spin_orbit_eV": 0.75, "magnetic_order": "none"}, "run_times": {"this_property": ["HSE06 single point with band energies, 2 runs (4 atoms): 11 s (36 k-points, bands at 2 k-points) and 30 s (108 k-points, bands at 8 k-points) on 16 vCPUs (Intel Xeon).", "HSE06+SOC single point with band energies (4 atoms, 36 k-points, bands at 2 k-points): 3.2 min on 32 vCPUs (Intel Xeon).", "Together these used 1.9 vCPU-hours."]}}